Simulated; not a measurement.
{"series": "Paramagnetic pairs with Na on a site of Mg in rock-salt MgO, at the charge -1", "what_changes": "its partner (a small v is a vacancy)", "about": "These values are gathered from the members' own records, and the series may have further members that aren't given here. A pair of members is compared in the methods that have both. The methods disagree on it if two put it in opposite orders, each by more than any stated margin, and it's otherwise too close to tell if one is within that margin. Signs are counted likewise. A percentage is null where the mean size is within the margin. Agreement between methods doesn't show that they're right.", "quantities": [{"quantity": "the principal hyperfine coupling of ²⁵Mg, for the shell and along the axis where it's largest in HSE06, in MHz", "methods_and_checks": ["These are calculated by DFT in VASP, in HSE06, a dielectric-dependent PBE0, r²SCAN and PBEsol, all at HSE06's static structure, with no spin–orbit coupling. Even in the hybrids, a small isotropic part can be off by tens of per cent or more for that reason, as each record's tests on radicals show. Each cell has one k-point. For the same spin density a coupling goes as 1/S. Against measured couplings, HSE06's median error in size was 7% for nuclei other than transition-metal guests' own, which passed our check, and 39% for those, which missed it: d³ and d⁵ ions were too small, and the d⁷ and d⁸ ions of Co, Ni and Cu too large."], "members": [{"member": "B_Mg, S = 1/2", "HSE06": -4.59, "DD-PBE0": -3.88, "r²SCAN": -4.71, "PBEsol": -7.62}, {"member": "Ga_Mg, S = 1/2", "note": "never the lowest charge", "HSE06": -7.95, "DD-PBE0": -7.43, "r²SCAN": -8.09, "PBEsol": -9.5}, {"member": "H_i, S = 1/2", "note": "never the lowest charge", "HSE06": 2.99, "DD-PBE0": 3.31, "r²SCAN": 2.65, "PBEsol": 0.79}, {"member": "Li_Mg, S = 1/2", "HSE06": 5.57, "DD-PBE0": 5.5, "r²SCAN": 3.99, "PBEsol": 2.78}, {"member": "N_O, S = 1/2", "HSE06": -18.2, "DD-PBE0": -19.0, "r²SCAN": -16.6, "PBEsol": -15.2}, {"member": "Na_Mg, S = 1/2", "HSE06": 5.53, "DD-PBE0": 5.72, "r²SCAN": 3.65, "PBEsol": 2.6}, {"member": "v_Mg, S = 1", "HSE06": 2.87, "DD-PBE0": 2.61, "r²SCAN": 2.51, "PBEsol": 1.78}], "agreement": {"margin": 1.0, "all methods": {"on_each_member's_sign": {"agree": 6, "disagree": 0, "too_close_to_tell": 1}, "on_each_pair's_order": {"agree": 16, "disagree": 0, "too_close_to_tell": 5}}, "DD-PBE0 against HSE06": {"on_each_member's_sign": {"agree": 7, "disagree": 0}, "on_each_pair's_order": {"agree": 19, "disagree": 0, "too_close_to_tell": 2}, "mean_difference": 0.0871, "mean_absolute_difference_as_percent_of_the_mean_size": 6.0, "mean_absolute_difference_in_changes_between_members_as_percent_of_their_mean_size": 6.1}, "r²SCAN against HSE06": {"on_each_member's_sign": {"agree": 7, "disagree": 0}, "on_each_pair's_order": {"agree": 18, "disagree": 0, "too_close_to_tell": 3}, "mean_difference": -0.403, "mean_absolute_difference_as_percent_of_the_mean_size": 12.6, "mean_absolute_difference_in_changes_between_members_as_percent_of_their_mean_size": 12.8}, "PBEsol against HSE06": {"on_each_member's_sign": {"agree": 6, "disagree": 0, "too_close_to_tell": 1}, "on_each_pair's_order": {"agree": 17, "disagree": 0, "too_close_to_tell": 4}, "mean_difference": -1.51, "mean_absolute_difference_as_percent_of_the_mean_size": 34.8, "mean_absolute_difference_in_changes_between_members_as_percent_of_their_mean_size": 21.7}}}, {"quantity": "the principal hyperfine coupling of ¹⁷O, for the shell and along the axis where it's largest in HSE06, in MHz", "methods_and_checks": ["These are calculated by DFT in VASP, in HSE06, a dielectric-dependent PBE0, r²SCAN and PBEsol, all at HSE06's static structure, with no spin–orbit coupling. Even in the hybrids, a small isotropic part can be off by tens of per cent or more for that reason, as each record's tests on radicals show. Each cell has one k-point. For the same spin density a coupling goes as 1/S. Against measured couplings, HSE06's median error in size was 7% for nuclei other than transition-metal guests' own, which passed our check, and 39% for those, which missed it: d³ and d⁵ ions were too small, and the d⁷ and d⁸ ions of Co, Ni and Cu too large."], "members": [{"member": "B_Mg, S = 1/2", "HSE06": -78.4, "DD-PBE0": -76.3, "r²SCAN": -84.5, "PBEsol": -84.0}, {"member": "Ga_Mg, S = 1/2", "note": "never the lowest charge", "HSE06": -143.0, "DD-PBE0": -147.0, "r²SCAN": -141.0, "PBEsol": -127.0}, {"member": "H_i, S = 1/2", "note": "never the lowest charge", "HSE06": -117.0, "DD-PBE0": -119.0, "r²SCAN": -122.0, "PBEsol": -112.0}, {"member": "Li_Mg, S = 1/2", "HSE06": -252.0, "DD-PBE0": -279.0, "r²SCAN": -220.0, "PBEsol": -134.0}, {"member": "N_O, S = 1/2", "HSE06": -11.0, "DD-PBE0": -10.8, "r²SCAN": -12.5, "PBEsol": -11.7}, {"member": "Na_Mg, S = 1/2", "HSE06": -240.0, "DD-PBE0": -268.0, "r²SCAN": -203.0, "PBEsol": -126.0}, {"member": "Ti_Mg, S = 1", "note": "the PAW file's error in its metal's a is large", "HSE06": 4.65, "DD-PBE0": 4.29, "r²SCAN": 0.77, "PBEsol": 5.44}, {"member": "v_Mg, S = 1", "HSE06": -139.0, "DD-PBE0": -149.0, "r²SCAN": -139.0, "PBEsol": -84.6}], "agreement": {"margin": 1.0, "all methods": {"on_each_member's_sign": {"agree": 7, "disagree": 0, "too_close_to_tell": 1}, "on_each_pair's_order": {"agree": 24, "disagree": 2, "too_close_to_tell": 2}}, "DD-PBE0 against HSE06": {"on_each_member's_sign": {"agree": 8, "disagree": 0}, "on_each_pair's_order": {"agree": 27, "disagree": 1}, "mean_difference": -8.63, "mean_absolute_difference_as_percent_of_the_mean_size": 7.5, "mean_absolute_difference_in_changes_between_members_as_percent_of_their_mean_size": 12.0}, "r²SCAN against HSE06": {"on_each_member's_sign": {"agree": 7, "disagree": 0, "too_close_to_tell": 1}, "on_each_pair's_order": {"agree": 28, "disagree": 0}, "mean_difference": 6.82, "mean_absolute_difference_as_percent_of_the_mean_size": 8.9, "mean_absolute_difference_in_changes_between_members_as_percent_of_their_mean_size": 16.0}, "PBEsol against HSE06": {"on_each_member's_sign": {"agree": 8, "disagree": 0}, "on_each_pair's_order": {"agree": 25, "disagree": 1, "too_close_to_tell": 2}, "mean_difference": 37.7, "mean_absolute_difference_as_percent_of_the_mean_size": 31.9, "mean_absolute_difference_in_changes_between_members_as_percent_of_their_mean_size": 51.0}}}]}